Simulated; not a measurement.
{"formula": "Tl2B4O5(OH)4·H2O", "space_group": "P-1", "property": "orbital make-up of the electronic states", "method": {"name": "r²SCAN, with Löwdin's projections of the states", "program": "our DFT code", "known_error": "In our tests on 61 crystals, our DFT code and VASP agreed within 0.05 eV on a centre and 1 point on a share nine times in ten, but another choice of orbitals often changes a share by 10 to 60% of itself, and typically moves a centre by 0.1 eV, or by 0.3 for an early metal's d and 0.7 for a metal's p."}, "notes": ["Our DFT code projects the states on free atoms' orbitals, made orthogonal by Löwdin's method, and our own script averages over energy, so counts and shares are approximate.", "A shell's centre is the mean energy of the middle 80% of its filled states, over all its element's atoms, and its marks are the means around their 10% and 90% points. Its count includes its share of the bonds, so a formally empty shell has one too.", "What a shell has below the lowest energy that is counted, as in the 2s bands of N, O and F, is left out, so its count can be short.", "Energies are from the valence-band top, and states are counted down to −12 eV, or −17 for Tl 6s. A shell may have gaps between its marks, so its centre is a mean and needn't be a level. Weight in a distant band can pull a mark far out, and the centre too.", "The shares of the highest filled and the lowest empty state are means over any states that are degenerate with them. Those within 0.3 eV can differ, since a flatter band nearby can outweigh that state.", "The rest of the states lies in shells that aren't named, such as most elements' outer s, or in no orbital, as between the atoms.", "These states are calculated without spin–orbit coupling, which would split Tl 6p.", "The remaining notes are on the crystal's structure and ground state.", "The gap in r²SCAN is typically 20 to 30% too narrow, by our tests.", "With spin–orbit coupling a gap in r²SCAN is usually too narrow, so it needn't be nearer the real one than the gap without."], "values": {"filled_shells": {"Tl 6s": {"electrons_per_atom": 1.9, "centre_eV": -2.22, "lower_mark_eV": -4.6, "upper_mark_eV": -0.2}, "Tl 6p": {"electrons_per_atom": 0.5, "centre_eV": -2.55, "lower_mark_eV": -5.0, "upper_mark_eV": -0.7}, "H 1s": {"electrons_per_atom": 0.4, "centre_eV": -6.5, "lower_mark_eV": -8.1, "upper_mark_eV": -3.6}, "B 2p": {"electrons_per_atom": 1.1, "centre_eV": -5.12, "lower_mark_eV": -7.5, "upper_mark_eV": -2.5}, "O 2p": {"electrons_per_atom": 4.9, "centre_eV": -3.26, "lower_mark_eV": -7.4, "upper_mark_eV": -0.6}}, "shares_within_0.3_eV_of_the_valence_band_top_percent": {"O 2p": 69, "Tl 6s": 27, "Tl 6p": 2, "B 2p": 1, "the rest": 2}, "shares_within_0.3_eV_of_the_conduction_band_bottom_percent": {"Tl 6p": 78, "O 2p": 7, "Tl 6s": 2, "H 1s": 1, "B 2p": 1, "the rest": 10}, "shares_of_the_highest_filled_state_percent": {"O 2p": 64, "Tl 6s": 32, "Tl 6p": 2, "the rest": 2}, "shares_of_the_lowest_empty_state_percent": {"Tl 6p": 77, "O 2p": 6, "H 1s": 3, "B 2p": 1, "Tl 6s": 1, "the rest": 13}}, "structure": {"cell": {"a": 7.275, "b": 7.948, "c": 9.02, "alpha": 69.32, "beta": 88.72, "gamma": 77.88}, "sites": [["Tl", "2i", 0.07, 0.1323, 0.1892], ["Tl", "2i", 0.2086, 0.5699, 0.2106], ["H", "2i", 0.1101, 0.7528, 0.4867], ["H", "2i", 0.3662, 0.6633, 0.8289], ["H", "2i", 0.3759, 0.6376, 0.522], ["H", "2i", 0.3657, 0.927, 0.0652], ["H", "2i", 0.455, 0.1939, 0.3716], ["H", "2i", 0.5012, 0.9115, 0.7505], ["B", "2i", 0.147, 0.2409, 0.5788], ["B", "2i", 0.2692, 0.1213, 0.8569], ["B", "2i", 0.3116, 0.4313, 0.8297], ["B", "2i", 0.46, 0.2698, 0.6505], ["O", "2i", 0.0047, 0.2796, 0.4654], ["O", "2i", 0.1204, 0.1506, 0.7347], ["O", "2i", 0.2306, 0.2866, 0.9057], ["O", "2i", 0.2569, 0.9581, 0.9907], ["O", "2i", 0.2859, 0.5763, 0.8831], ["O", "2i", 0.3099, 0.2963, 0.5286], ["O", "2i", 0.3591, 0.7409, 0.4204], ["O", "2i", 0.4198, 0.4348, 0.7018], ["O", "2i", 0.455, 0.1069, 0.7882], ["O", "2i", 0.4701, 0.2113, 0.2604]], "relaxed_in": "r²SCAN", "starting_structure": "a guess, made by putting other elements into another crystal's structure, and relaxing or resizing it with learned potentials"}, "ground_state": {"method": "r²SCAN", "program": "our DFT code", "energy_above_hull_meV_per_atom": 5, "magnetic_order": "none"}, "run_times": {"this_property": ["Our DFT code, r²SCAN single point with density of states (44 atoms, 48 k-points, 448-point k-mesh for the density of states): 3.5 min on 16 vCPUs (Intel Xeon)."]}}